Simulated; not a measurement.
{"series": "Ideal strengths of WC-type MoP", "what_changes": "the load", "about": "These values are gathered from the members' own records, and the series may have further members that aren't given here. A pair of members is compared in the methods that have both. The methods disagree on it if two put it in opposite orders, each by more than any stated margin, and it's otherwise too close to tell if one is within that margin. Signs are counted likewise. A percentage is null where the mean size is within the margin. Agreement between methods doesn't show that they're right.", "quantities": [{"quantity": "the peak stress, in GPa", "methods_and_checks": [{"for": ["tension along [0 0 0 1]", "tension along [1 0 -1 0]", "tension along [2 -1 -1 0]"], "about": "The ideal strength is the first peak of the true stress against the engineering strain, along a path that keeps the cell's periodicity and the symmetry that the load leaves. It is an upper bound for a crystal with no defects, and real ones usually fail far below it. Each functional followed its own path in VASP 6.6.1 (a patched build). On the cases calculated so far, the main method missed its check against published measurements, most of them taken from abstracts or at second hand: the limit in tension should be at least the strength of the best whiskers, nanowires and sheets, and was 2.4 times that at the median of 31 axes. But it was over 10% below in 5, mostly fcc metals along [1 1 0], whose measurements are themselves doubtful. Over all, the order was right in 84% of the pairs whose measurements differ by over 30%."}, {"for": ["shear on (0 0 0 1) along [1 -1 0 0]", "shear on (0 0 0 1) along [2 -1 -1 0]", "shear on (1 0 -1 0) along [-1 2 -1 0]"], "about": "The ideal strength is the first peak of the true stress against the engineering strain, along a path that keeps the cell's periodicity and the symmetry that the load leaves. It is an upper bound for a crystal with no defects, and real ones usually fail far below it. Each functional followed its own path in VASP 6.6.1 (a patched build). On the cases calculated so far, the main method missed its check against published measurements, most of them taken from abstracts or at second hand: a crystal's lowest limit in shear differed from the stress at an indenter's first pop-in by 38% (1.9 GPa) at the median of 22 crystals, and was the higher in 12, and the order was right in 83% of the pairs whose measurements differ by over 30%."}], "members": [{"member": "tension along [0 0 0 1]", "note": "In r²SCAN the path becomes unstable at about 15.3% strain and 37.1 GPa, which is 72% of its highest stress, by a soft phonon at q = (0, 0.5, 0.25). Beyond that the crystal would leave this path. It may fail there, or turn into a less symmetric form that carries more, which wasn't followed.", "r2SCAN": 51.6, "PBEsol": 51.7, "RPBE": 46.9}, {"member": "tension along [1 0 -1 0]", "r2SCAN": 32.8, "PBEsol": 31.3, "RPBE": 28.5}, {"member": "tension along [2 -1 -1 0]", "r2SCAN": 25.0, "PBEsol": 22.5, "RPBE": 21.1}, {"member": "shear on (0 0 0 1) along [1 -1 0 0]", "r2SCAN": 21.7, "PBEsol": 23.0, "RPBE": 19.8}, {"member": "shear on (0 0 0 1) along [2 -1 -1 0]", "note": "In r²SCAN the path becomes unstable at very roughly 21.2% strain and 26.2 GPa, which is 95% of its highest stress, by a long elastic wave that runs along about (0, -1, 0) in x, y and z and moves the atoms along (-0.5, 0, -0.9). The tests place it only between 26.1 and 27.3 GPa. Beyond that the crystal would leave this path. It may fail there, or turn into a less symmetric form that carries more, which wasn't followed.", "r2SCAN": 27.7, "PBEsol": 29.1, "RPBE": 25.2}, {"member": "shear on (1 0 -1 0) along [-1 2 -1 0]", "r2SCAN": 17.2, "PBEsol": 15.4, "RPBE": 14.5}], "agreement": {"margin": 0.2, "all methods": {"on_each_member's_sign": {"agree": 6, "disagree": 0}, "on_each_pair's_order": {"agree": 14, "disagree": 1}}, "PBEsol against r2SCAN": {"on_each_member's_sign": {"agree": 6, "disagree": 0}, "on_each_pair's_order": {"agree": 14, "disagree": 1}, "mean_difference": -0.5, "mean_absolute_difference_as_percent_of_the_mean_size": 4.9, "mean_absolute_difference_in_changes_between_members_as_percent_of_their_mean_size": 14.6}, "RPBE against r2SCAN": {"on_each_member's_sign": {"agree": 6, "disagree": 0}, "on_each_pair's_order": {"agree": 15, "disagree": 0}, "mean_difference": -3.33, "mean_absolute_difference_as_percent_of_the_mean_size": 11.4, "mean_absolute_difference_in_changes_between_members_as_percent_of_their_mean_size": 9.9}}}, {"quantity": "the strain at the peak, in per cent", "methods_and_checks": [{"for": ["tension along [0 0 0 1]", "tension along [1 0 -1 0]", "tension along [2 -1 -1 0]"], "about": "The ideal strength is the first peak of the true stress against the engineering strain, along a path that keeps the cell's periodicity and the symmetry that the load leaves. It is an upper bound for a crystal with no defects, and real ones usually fail far below it. Each functional followed its own path in VASP 6.6.1 (a patched build). On the cases calculated so far, the main method missed its check against published measurements, most of them taken from abstracts or at second hand: the limit in tension should be at least the strength of the best whiskers, nanowires and sheets, and was 2.4 times that at the median of 31 axes. But it was over 10% below in 5, mostly fcc metals along [1 1 0], whose measurements are themselves doubtful. Over all, the order was right in 84% of the pairs whose measurements differ by over 30%."}, {"for": ["shear on (0 0 0 1) along [1 -1 0 0]", "shear on (0 0 0 1) along [2 -1 -1 0]", "shear on (1 0 -1 0) along [-1 2 -1 0]"], "about": "The ideal strength is the first peak of the true stress against the engineering strain, along a path that keeps the cell's periodicity and the symmetry that the load leaves. It is an upper bound for a crystal with no defects, and real ones usually fail far below it. Each functional followed its own path in VASP 6.6.1 (a patched build). On the cases calculated so far, the main method missed its check against published measurements, most of them taken from abstracts or at second hand: a crystal's lowest limit in shear differed from the stress at an indenter's first pop-in by 38% (1.9 GPa) at the median of 22 crystals, and was the higher in 12, and the order was right in 83% of the pairs whose measurements differ by over 30%."}], "members": [{"member": "tension along [0 0 0 1]", "note": "In r²SCAN the path becomes unstable at about 15.3% strain and 37.1 GPa, which is 72% of its highest stress, by a soft phonon at q = (0, 0.5, 0.25). Beyond that the crystal would leave this path. It may fail there, or turn into a less symmetric form that carries more, which wasn't followed.", "r2SCAN": 37.5, "PBEsol": 37.5, "RPBE": 37.5}, {"member": "tension along [1 0 -1 0]", "r2SCAN": 18.4, "PBEsol": 18.4, "RPBE": 18.6}, {"member": "tension along [2 -1 -1 0]", "r2SCAN": 15.0, "PBEsol": 15.0, "RPBE": 15.0}, {"member": "shear on (0 0 0 1) along [1 -1 0 0]", "r2SCAN": 17.5, "PBEsol": 17.5, "RPBE": 17.5}, {"member": "shear on (0 0 0 1) along [2 -1 -1 0]", "note": "In r²SCAN the path becomes unstable at very roughly 21.2% strain and 26.2 GPa, which is 95% of its highest stress, by a long elastic wave that runs along about (0, -1, 0) in x, y and z and moves the atoms along (-0.5, 0, -0.9). The tests place it only between 26.1 and 27.3 GPa. Beyond that the crystal would leave this path. It may fail there, or turn into a less symmetric form that carries more, which wasn't followed.", "r2SCAN": 28.0, "PBEsol": 28.0, "RPBE": 28.0}, {"member": "shear on (1 0 -1 0) along [-1 2 -1 0]", "r2SCAN": 21.0, "PBEsol": 19.6, "RPBE": 21.0}], "agreement": {"margin": 2.0, "all methods": {"on_each_member's_sign": {"agree": 6, "disagree": 0}, "on_each_pair's_order": {"agree": 13, "disagree": 0, "too_close_to_tell": 2}}, "PBEsol against r2SCAN": {"on_each_member's_sign": {"agree": 6, "disagree": 0}, "on_each_pair's_order": {"agree": 13, "disagree": 0, "too_close_to_tell": 2}, "mean_difference": -0.233, "mean_absolute_difference_as_percent_of_the_mean_size": 1.0, "mean_absolute_difference_in_changes_between_members_as_percent_of_their_mean_size": 4.8}, "RPBE against r2SCAN": {"on_each_member's_sign": {"agree": 6, "disagree": 0}, "on_each_pair's_order": {"agree": 14, "disagree": 0, "too_close_to_tell": 1}, "mean_difference": 0.0333, "mean_absolute_difference_as_percent_of_the_mean_size": 0.1, "mean_absolute_difference_in_changes_between_members_as_percent_of_their_mean_size": 0.7}}}]}